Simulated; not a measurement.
{"material": "Pnma YScO₃(110) on P3₁21 GeO₂(10-10)", "family": "junctions of semiconductors and insulators", "design": {"substrate": "GeO2 P3_121", "film": "YScO3", "fit": 1}, "method": "One abrupt interface between two stoichiometric slabs in vacuum, at 0 K, with the film strained to the substrate. Indices are on the axes of each space group's standard setting. Each crystal was relaxed beforehand in r²SCAN+rVV10 in VASP. The learned potential PET-MAD ranked its faces and endings, and with D3 chose the arrangement, and but for magnetic metals and some other magnets set the film's thinning and inner displacements and each slab's far face, which DFT holds as they are. r²SCAN+rVV10 in our DFT code (PAW, 480 eV, dipole correction) relaxed up to 6 Å on each side of the interface, and the same atoms of each slab alone, for up to three pairs of endings. The values are those of the pair with the highest work of separation less the cost of its two cuts, which is the potential's less what the bare slabs gain in DFT. That pair's bare substrate is then looked up in a table, made once beforehand, of the slabs that this library's calculations relaxed for the same cut of that face. The lowest in the same cell and on the same k-mesh is taken, unless one on another mesh, or in a smaller cell that tiles this one, is clearly lower. Any with more paired anions is passed over. The table's slab is run as it stands, in this cell and on this k-mesh, and here it's 0.51 J/m² lower than the search's own. So the work of separation, the substrate's bare levels and the dipole are that slab's. The bare film is the search's own, and may not be its lowest. The field that carries the joined cell's band edges to the interface is still fitted with the search's own slab. Band edges are those of the unstrained bulk crystals in HSE06, plus any spin–orbit shift, lined up by the atoms' potentials in each slab's middle, and followed to the interface along any field there. The spin–orbit shifts of GeO₂ and YScO₃ are from r²SCAN in VASP.", "check_against_measurements": {"summary": "The valence offsets were compared with published measurements on 103 pairs, whatever face was measured, and the conduction offsets on 40, many of them derived from measured gaps. They were 0.91 and 0.93 eV off (root mean square). Half of the valence offsets were within 0.38 eV, but 19 missed by over 1 eV, and the worst by 3.9 eV. Sorted afterwards, those with a face that is said to be made neutral by a partly filled plane, or with a warning of a field, did no better than predicting no change, and those with a gap of over 6 eV were about 1.2 eV off. The work and the dipole are unchecked. About a fifth of the library was added after this comparison: most of its magnets, ordered alloys and semimetals, every crystal of over 24 atoms, and those with Pr, Nd or a noble gas.", "properties": {"valence offset": {"bar": "missed, with a mean error in a change of 0.92 eV, against a bar of 0.35 and 1.76 for predicting no change", "least_change_taken_as_resolved": "0.95 eV"}, "conduction offset": {"bar": "missed, with a mean error in a change of 0.70 eV, against a bar of 0.35 and 1.42 for predicting no change", "least_change_taken_as_resolved": "0.95 eV"}}}, "warnings": ["Nothing tests how far the two crystals would react in time, or whether this interface could be grown. Other faces, endings or oxygen contents can give very different values."], "caution": "Some of these results are doubtful; see the notes after them.", "substrate": {"formula": "GeO2", "space_group": "P3_121", "lattice_lengths_A": [4.927, 4.927, 5.651], "face": "(10-10)", "cells_in_the_ending": 1, "outer_planes_before_relaxing": "O, GeO at 0.5 Å, GeO at 1.2 Å, O at 1.6 Å", "on_the_relaxed_bare_face": "each element's outermost atom lies at a depth of 0.0 Å for O and 0.6 Å for Ge", "hse06_gap_eV": 5.43, "r2scan_rvv10_gap_without_spin_orbit_coupling_eV": 4.14, "spin_orbit_coupling_included": true, "bare_ionisation_energy_eV": 9.72, "bare_electron_affinity_eV": 4.28}, "film": {"formula": "YScO3", "space_group": "Pnma", "lattice_lengths_A": [5.715, 7.888, 5.417], "face": "(110)", "cells_in_the_ending": 1, "outer_planes_before_relaxing": "Y, O₂ at 0.5 Å, O at 0.9 Å, Sc₂ at 1.5 Å (the cut goes through a plane of YO₃, and leaves it partly filled, with O₂)", "on_the_relaxed_bare_face": "each element's outermost atom lies at a depth of 0.0 Å for O, 0.0 Å for Y and 1.1 Å for Sc", "note": "The lattice lengths are the unstrained crystal's, and the bare levels the strained film's.", "hse06_gap_eV": 6.29, "r2scan_rvv10_gap_without_spin_orbit_coupling_eV": 5.03, "spin_orbit_coupling_included": true, "bare_ionisation_energy_eV": 6.13, "bare_electron_affinity_eV": -0.16}, "fit": "1 cell of YScO₃(110) on 2 of GeO₂(10-10), with [001] along [0001], in 55.7 Å² and 170 atoms; the film is strained by +4.3% and +1.2% in the plane and −1.7% along its normal", "values": {"valence_offset_eV": 1.77, "conduction_offset_eV": 2.63, "work_of_separation_J_per_m2": 2.06, "shortest_distance_across_A": 1.73, "interface_dipole_eV": -1.81, "alignment": "staggered (type II), with the lower conduction edge in GeO₂ and the higher valence edge in YScO₃"}, "standard_errors": {}, "definitions": {"valence_offset_eV": "The film's valence edge less the substrate's.", "conduction_offset_eV": "The film's conduction edge less the substrate's.", "work_of_separation_J_per_m2": "The energy to part the interface into two relaxed slabs, with the film still strained.", "shortest_distance_across_A": "The shortest distance between an atom of the substrate and one of the film.", "interface_dipole_eV": "How far joining raises the film's levels against the substrate's, from where a common vacuum level puts them."}, "search": ["the learned potential PET-MAD, with D3's dispersion, relaxed 128 placings of 4 pairs of endings, and has a work of separation of 2.65 J/m² for this one, against its own bare slabs", "GeO₂ ends, before relaxing and in one cell of its face, in O, GeO at 0.5 Å, GeO at 1.2 Å, O at 1.6 Å", "YScO₃ ends, before relaxing and in one cell of its face, in Y, O₂ at 0.5 Å, O at 0.9 Å, Sc₂ at 1.5 Å (the cut goes through a plane of YO₃, and leaves it partly filled, with O₂)"], "other_endings": ["with YScO₃ ending in O₂, YO at 0.7 Å, Sc₂ at 1.4 Å, YO at 2.1 Å (the cut goes through a plane of YO₃, and leaves it partly filled, with O₂), the search's own cells rank 0.32 J/m² behind in the same DFT, and that pair was taken no further", "with GeO₂ ending in O, Ge at 0.4 Å, O at 0.7 Å, O at 1.7 Å and YScO₃ ending in O₂, YO at 0.7 Å, Sc₂ at 1.4 Å, YO at 2.1 Å (the cut goes through a plane of YO₃, and leaves it partly filled, with O₂), the search's own cells rank 1.21 J/m² behind in the same DFT, and that pair was taken no further"], "bonding": "shortest distance across 1.73 Å (O–Ge, the film's atom first); contacts within 1.17 times their covalent radii and 0.7 Å of both atoms' shortest: O–Ge 3.6 per nm² at 1.73–1.75 Å, Sc–O 3.6 per nm² at 2.05–2.16 Å, Y–O 5.4 per nm² at 2.22–2.67 Å", "structure": {"cell_A": [[0.0, 5.651, 0.0], [-9.855, 0.0, 0.0], [0.0, 0.0, 51.84]], "symbols": "O Ge O O O Ge Ge O O O Ge O O O Ge Ge O O O Ge O O O Ge Ge O O O Ge O O O Ge Ge O O O Ge O O O Ge Ge O O O Ge O O O Ge Ge O O O Ge O O O Ge Ge O O O Ge O O O Ge Ge O O O Ge O O O Ge Ge O O O Ge O O O Ge Ge O O Y O O O Sc Sc O Y O O O O Y O Sc Sc O Y O O O O Y O Sc Sc O Y O O O O Y O Sc Sc O Y O O O O Y O Sc Sc O Y O O O O Y O Sc Sc O Y O O O O Y O Sc Sc O Y O O O O Y O Sc Sc O O O Y", "substrate_atoms": 90, "positions_from_the_learned_potential_A": [[-1.49, 0.48, 6.77], [-5.71, 1.82, 7.67], [-0.94, 3.28, 6.74], [-4.06, 1.38, 8.02], [-3.21, 4.32, 8.15], [-1.56, 4.62, 7.66], [-4.01, 5.58, 9.04], [-0.71, 4.97, 9.19], [-1.47, 2.23, 9.21], [-3.31, 0.4, 10.54], [-2.27, 1.8, 10.69], [-3.22, 3.22, 11.04], [-1.17, 1.4, 12.0], [-0.56, 4.26, 12.35], [-3.83, 3.77, 12.58], [-1.36, 0.0, 13.04], [-3.02, 5.16, 13.27], [-3.63, 2.37, 13.63], [-0.74, 0.49, 14.59], [-4.66, 1.88, 14.94], [-0.74, 3.28, 15.3], [-3.63, 1.4, 16.26], [-3.02, 4.26, 16.62], [-1.36, 3.77, 16.85], [-3.83, 0.0, 17.31], [-0.56, 5.16, 17.54], [-1.17, 2.37, 17.89], [-3.2, 0.49, 18.86], [-2.2, 1.88, 19.21], [-3.2, 3.28, 19.56], [-1.17, 1.4, 20.53], [-0.56, 4.26, 20.88], [-3.83, 3.77, 21.12], [-1.36, 0.01, 21.57], [-3.01, 5.15, 21.82], [-3.57, 2.36, 22.13], [-0.77, 0.46, 23.15], [-4.65, 1.93, 23.41], [-0.88, 3.14, 24.28], [-3.63, 1.66, 24.81], [-3.24, 4.55, 25.43], [-1.78, 3.59, 25.75], [-4.02, 0.39, 25.96], [-0.73, 4.96, 26.31], [-2.04, 2.31, 26.86], [-6.41, 0.48, 6.77], [-0.78, 1.82, 7.67], [-5.86, 3.28, 6.74], [-8.99, 1.38, 8.02], [-8.13, 4.32, 8.15], [-6.49, 4.62, 7.66], [-8.94, 5.58, 9.04], [-5.63, 4.97, 9.19], [-6.39, 2.23, 9.21], [-8.24, 0.4, 10.54], [-7.2, 1.8, 10.69], [-8.15, 3.22, 11.04], [-6.1, 1.4, 12.0], [-5.49, 4.26, 12.35], [-8.75, 3.77, 12.58], [-6.29, 0.0, 13.04], [-7.95, 5.16, 13.27], [-8.56, 2.37, 13.63], [-5.66, 0.49, 14.59], [-9.59, 1.88, 14.94], [-5.66, 3.28, 15.3], [-8.56, 1.4, 16.26], [-7.95, 4.26, 16.62], [-6.29, 3.77, 16.85], [-8.75, 0.0, 17.31], [-5.49, 5.16, 17.54], [-6.1, 2.37, 17.89], [-8.13, 0.49, 18.86], [-7.13, 1.88, 19.21], [-8.13, 3.28, 19.56], [-6.1, 1.4, 20.53], [-5.49, 4.26, 20.88], [-8.75, 3.77, 21.12], [-6.29, 5.65, 21.52], [-7.93, 5.15, 21.81], [-8.71, 2.47, 22.35], [-5.61, 0.52, 23.04], [-9.7, 1.86, 23.66], [-5.64, 3.37, 23.59], [-8.73, 1.08, 24.98], [-7.96, 3.95, 24.88], [-6.19, 4.18, 25.02], [-8.93, 5.11, 25.79], [-5.78, 0.18, 25.5], [-5.7, 3.29, 26.43], [-6.07, 4.17, 45.1], [-4.14, 5.2, 45.09], [-5.87, 2.07, 44.97], [-8.21, 3.5, 44.65], [-7.67, 1.67, 44.0], [-2.73, 4.38, 44.0], [-6.52, 5.46, 43.45], [-4.61, 1.22, 43.33], [-9.35, 0.77, 43.26], [-1.23, 3.39, 42.97], [-2.53, 0.32, 42.88], [-4.13, 3.49, 42.85], [-9.02, 4.34, 42.77], [-6.94, 2.54, 42.36], [-5.9, 4.28, 41.74], [-0.98, 1.53, 42.01], [-4.82, 0.32, 41.27], [-2.68, 4.36, 40.96], [-7.7, 4.99, 40.95], [-9.39, 2.55, 40.77], [-0.72, 5.43, 40.7], [-2.4, 2.19, 40.48], [-7.4, 1.52, 40.44], [-5.29, 3.17, 40.13], [-4.22, 1.45, 39.6], [-9.14, 4.28, 39.61], [-3.12, 5.37, 39.05], [-1.09, 1.38, 38.72], [-6.02, 0.72, 38.73], [-7.69, 3.19, 38.5], [-8.92, 0.37, 38.42], [-0.7, 3.55, 38.2], [-5.66, 4.19, 38.21], [-3.58, 2.54, 37.9], [-2.52, 4.28, 37.33], [-7.45, 1.45, 37.33], [-1.45, 0.36, 36.76], [-9.23, 4.36, 36.46], [-4.34, 5.0, 36.46], [-5.97, 2.54, 36.24], [-7.21, 5.36, 36.16], [-8.87, 2.18, 35.93], [-3.95, 1.53, 35.94], [-1.92, 3.18, 35.61], [-0.82, 1.45, 35.05], [-5.75, 4.28, 35.05], [-9.59, 5.37, 34.49], [-7.55, 1.38, 34.17], [-2.63, 0.72, 34.18], [-4.29, 3.19, 33.95], [-5.53, 0.37, 33.87], [-7.16, 3.55, 33.65], [-2.27, 4.19, 33.65], [-0.19, 2.54, 33.35], [-8.98, 4.28, 32.78], [-4.05, 1.45, 32.78], [-7.86, 0.35, 32.21], [-5.89, 4.34, 31.86], [-0.95, 4.99, 31.94], [-2.64, 2.6, 31.72], [-3.86, 5.4, 31.57], [-5.49, 2.16, 31.4], [-0.67, 1.5, 31.37], [-8.2, 3.28, 31.12], [-7.31, 1.48, 30.53], [-2.34, 4.34, 30.43], [-6.23, 5.41, 29.8], [-4.1, 1.41, 29.7], [-9.11, 0.78, 29.65], [-0.82, 3.21, 29.64], [-2.04, 0.6, 29.57], [-3.85, 3.54, 29.22], [-8.7, 4.23, 29.17], [-6.66, 2.66, 28.85], [-5.41, 4.23, 28.33], [-0.74, 1.72, 28.29], [-4.38, 0.44, 27.66], [-7.98, 5.38, 27.24], [-9.09, 2.77, 27.47], [-7.3, 1.82, 26.91]], "relaxed_positions_A": [[-1.49, 0.48, 6.77], [-5.71, 1.82, 7.67], [-0.94, 3.28, 6.74], [-4.06, 1.38, 8.02], [-3.21, 4.32, 8.15], [-1.56, 4.62, 7.66], [-4.01, 5.58, 9.04], [-0.71, 4.97, 9.19], [-1.47, 2.23, 9.21], [-3.31, 0.4, 10.54], [-2.27, 1.8, 10.69], [-3.22, 3.22, 11.04], [-1.17, 1.4, 12.0], [-0.56, 4.26, 12.35], [-3.83, 3.77, 12.58], [-1.36, 0.0, 13.04], [-3.02, 5.16, 13.27], [-3.63, 2.37, 13.63], [-0.74, 0.49, 14.59], [-4.66, 1.88, 14.94], [-0.74, 3.28, 15.3], [-3.63, 1.4, 16.26], [-3.02, 4.26, 16.62], [-1.36, 3.77, 16.85], [-3.83, 0.0, 17.31], [-0.56, 5.16, 17.54], [-1.17, 2.37, 17.89], [-3.2, 0.49, 18.86], [-2.2, 1.88, 19.21], [-3.2, 3.28, 19.56], [-1.17, 1.4, 20.53], [-0.56, 4.26, 20.88], [-3.83, 3.77, 21.12], [-1.36, 0.01, 21.58], [-3.01, 5.16, 21.81], [-3.57, 2.35, 22.1], [-0.74, 0.47, 23.14], [-4.63, 1.94, 23.41], [-0.88, 3.14, 24.23], [-3.6, 1.65, 24.79], [-3.21, 4.55, 25.41], [-1.75, 3.59, 25.72], [-3.97, 0.4, 25.96], [-0.7, 4.95, 26.27], [-2.0, 2.29, 26.81], [-6.41, 0.48, 6.77], [-0.78, 1.82, 7.67], [-5.86, 3.28, 6.74], [-8.99, 1.38, 8.02], [-8.13, 4.32, 8.15], [-6.49, 4.62, 7.66], [-8.94, 5.58, 9.04], [-5.63, 4.97, 9.19], [-6.39, 2.23, 9.21], [-8.24, 0.4, 10.54], [-7.2, 1.8, 10.69], [-8.15, 3.22, 11.04], [-6.1, 1.4, 12.0], [-5.49, 4.26, 12.35], [-8.75, 3.77, 12.58], [-6.29, 0.0, 13.04], [-7.95, 5.16, 13.27], [-8.56, 2.37, 13.63], [-5.66, 0.49, 14.59], [-9.59, 1.88, 14.94], [-5.66, 3.28, 15.3], [-8.56, 1.4, 16.26], [-7.95, 4.26, 16.62], [-6.29, 3.77, 16.85], [-8.75, 0.0, 17.31], [-5.49, 5.16, 17.54], [-6.1, 2.37, 17.89], [-8.13, 0.49, 18.86], [-7.13, 1.88, 19.21], [-8.13, 3.28, 19.56], [-6.1, 1.4, 20.53], [-5.49, 4.26, 20.88], [-8.75, 3.77, 21.12], [-6.29, 5.65, 21.54], [-7.94, 5.17, 21.78], [-8.69, 2.46, 22.32], [-5.62, 0.55, 23.04], [-9.67, 1.87, 23.67], [-5.6, 3.4, 23.58], [-8.71, 1.1, 24.97], [-7.93, 4.01, 24.8], [-6.17, 4.19, 25.02], [-8.9, 5.11, 25.76], [-5.73, 0.18, 25.5], [-5.7, 3.28, 26.42], [-6.05, 4.18, 45.09], [-4.12, 5.21, 45.08], [-5.85, 2.09, 44.96], [-8.19, 3.52, 44.64], [-7.65, 1.69, 43.99], [-2.71, 4.4, 43.99], [-6.5, 5.47, 43.44], [-4.59, 1.23, 43.32], [-9.33, 0.79, 43.25], [-1.2, 3.4, 42.96], [-2.51, 0.34, 42.87], [-4.11, 3.5, 42.84], [-9.0, 4.35, 42.76], [-6.92, 2.56, 42.35], [-5.88, 4.3, 41.73], [-0.96, 1.54, 42.0], [-4.8, 0.33, 41.26], [-2.66, 4.38, 40.95], [-7.68, 5.01, 40.94], [-9.36, 2.57, 40.76], [-0.7, 5.44, 40.69], [-2.38, 2.2, 40.47], [-7.38, 1.53, 40.43], [-5.27, 3.19, 40.12], [-4.19, 1.47, 39.59], [-9.12, 4.29, 39.6], [-3.1, 5.39, 39.04], [-1.07, 1.4, 38.71], [-6.0, 0.74, 38.72], [-7.66, 3.21, 38.49], [-8.9, 0.38, 38.41], [-0.68, 3.57, 38.19], [-5.64, 4.21, 38.2], [-3.56, 2.56, 37.89], [-2.5, 4.29, 37.32], [-7.42, 1.47, 37.32], [-1.43, 0.38, 36.75], [-9.21, 4.38, 36.44], [-4.32, 5.02, 36.45], [-5.95, 2.56, 36.23], [-7.19, 5.38, 36.15], [-8.85, 2.19, 35.92], [-3.93, 1.55, 35.93], [-1.9, 3.19, 35.6], [-0.8, 1.47, 35.04], [-5.73, 4.29, 35.04], [-9.56, 5.39, 34.48], [-7.53, 1.4, 34.16], [-2.61, 0.74, 34.17], [-4.27, 3.21, 33.94], [-5.5, 0.38, 33.86], [-7.14, 3.57, 33.64], [-2.25, 4.21, 33.64], [-0.17, 2.56, 33.34], [-8.96, 4.29, 32.77], [-4.03, 1.47, 32.77], [-7.84, 0.36, 32.18], [-5.86, 4.36, 31.87], [-0.92, 5.01, 31.92], [-2.62, 2.6, 31.67], [-3.83, 5.42, 31.54], [-5.46, 2.18, 31.39], [-0.63, 1.52, 31.37], [-8.18, 3.27, 31.11], [-7.28, 1.49, 30.53], [-2.3, 4.36, 30.41], [-6.19, 5.44, 29.78], [-4.05, 1.43, 29.72], [-9.07, 0.8, 29.6], [-0.77, 3.22, 29.61], [-2.0, 0.61, 29.54], [-3.81, 3.55, 29.2], [-8.65, 4.23, 29.16], [-6.63, 2.7, 28.86], [-5.38, 4.25, 28.33], [-0.7, 1.73, 28.29], [-4.35, 0.46, 27.65], [-7.95, 5.36, 27.21], [-9.05, 2.78, 27.43], [-7.26, 1.8, 26.98]], "largest_force_eV_per_A": 0.051}, "notes_on_the_results": {"warnings": ["YScO₃'s bare levels, and so the dipole, are those of its partly filled plane, and may be far from a real surface's. So may the line-up, where the crystals hardly bond.", "Alone, the slab of GeO₂ has rearranged, moving an atom of O by 2.2 Å. Its bare levels are that slab's, and the work is measured against it.", "The method joins the film to the table's slab again only where under 0.5 J/m² of work is left, so this joined cell is the search's own, and may not be the lowest. A lower one would have a higher work, and could have another line-up and dipole.", "The comparison with measurements had each search's own bare slabs and joined cell, so it doesn't test a work that is found this way."]}, "run_times": ["structure search with the learned potential PET-MAD and D3 (170 atoms): 1,293 s on 16 vCPUs (AMD EPYC).", "r²SCAN+rVV10 potentials and edges of a bulk crystal in our DFT code, 2 runs (9 to 20 atoms): 4 to 13 s each on 16 vCPUs (AMD EPYC).", "HSE06 band edges of a bulk crystal in our DFT code (9 atoms): 9 s on 16 vCPUs (AMD EPYC).", "HSE06 band edges of a bulk crystal in our DFT code (20 atoms): 14 s on 60 vCPUs (AMD EPYC).", "r²SCAN+rVV10 relaxation of a slab in our DFT code, 7 runs (80 to 170 atoms): 97 to 736 s each on 16 vCPUs (AMD EPYC, Intel Xeon).", "r²SCAN+rVV10 single point of a slab in our DFT code, 7 runs (80 to 170 atoms): 25 to 145 s each on 16 vCPUs (AMD EPYC, Intel Xeon).", "r²SCAN+rVV10 single point of the table's slab in our DFT code (90 atoms): 41 s on 16 vCPUs (Intel Xeon).", "HSE06 band edges of GeO₂, at listed points and over the zone, in our DFT code (9 atoms): 12 s on 16 vCPUs (Intel Xeon).", "HSE06 band edges of YScO₃, at listed points and over the zone, in our DFT code (20 atoms): 14 s on 16 vCPUs (AMD EPYC)."]}